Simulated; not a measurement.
{"formula": "Cs2RuP4O13", "space_group": "P-1", "property": "magnetic ground state among collinear orders", "method": {"name": "r²SCAN", "program": "dft", "known_error": "On insulators without a U in our tests, it told rightly whether a magnet has a net moment or is an antiferromagnet in 124 of 135, missed measured ordered moments by 0.4 μB on average, and gave an order to 9 of 22 that really have none. Its competing phases and elements may have used any of our builds. Put on one zero, their energies agreed within 0.13 meV per atom in nine of ten, but about one magnetic run in fifty ended in another state."}, "notes": ["The moments are spins alone, and a site's is that within a sphere whose radius is about 0.4 of its atom's shortest bond. That holds only a third to three quarters of a 4d or 5d ion's spin.", "A label such as O3 counts that element's sites, in the structure's order."], "caution": "Some of these results are doubtful; see the notes after them.", "structure": {"cell": {"a": 5.107, "b": 7.996, "c": 15.963, "alpha": 84.88, "beta": 84.28, "gamma": 79.96}, "sites": [["Cs", "2i", 0.1771, 0.2433, 0.4876], ["Cs", "2i", 0.2315, 0.1994, 0.9711], ["Ru", "2i", 0.054, 0.435, 0.242], ["P", "2i", 0.1607, 0.9135, 0.6939], ["P", "2i", 0.1861, 0.8168, 0.2125], ["P", "2i", 0.3787, 0.7261, 0.8481], ["P", "2i", 0.4834, 0.5914, 0.3363], ["O", "2i", 0.0116, 0.1018, 0.7119], ["O", "2i", 0.059, 0.6705, 0.188], ["O", "2i", 0.0539, 0.1995, 0.296], ["O", "2i", 0.234, 0.5795, 0.8318], ["O", "2i", 0.2111, 0.4709, 0.6688], ["O", "2i", 0.2437, 0.9403, 0.1424], ["O", "2i", 0.2866, 0.8078, 0.9277], ["O", "2i", 0.3092, 0.9245, 0.6104], ["O", "2i", 0.3178, 0.3442, 0.1539], ["O", "2i", 0.3459, 0.4455, 0.3143], ["O", "2i", 0.3487, 0.8654, 0.7686], ["O", "2i", 0.3806, 0.6612, 0.418], ["O", "2i", 0.4462, 0.7378, 0.2589]], "relaxed_in": "r²SCAN", "starting_structure": "a guess, made by putting other elements into another crystal's structure, and relaxing or resizing it with learned potentials"}, "values": {"magnetic_order": "antiferromagnetic", "kind_of_order_is_decided_in_this_method": true, "net_moment_μB_per_formula_unit": 0.0, "site_moments_μB": {"Ru": [1.12, -1.12], "O3": [0.03, -0.03], "O4": [0.04, -0.04], "O5": [0.06, -0.06], "O9": [0.07, -0.07], "O10": [0.04, -0.04]}, "list_of_orders": [{"order": "the ground state's order (spins opposed in all of the Ru–Ru pairs at 5.11 Å, none at 7.76 Å, none at 8.00 Å and none at 8.35 Å)", "energy_meV_per_magnetic_atom": -10.6}, {"order": "spins opposed in all of the Ru–Ru pairs at 5.11 Å, all at 7.76 Å, none at 8.00 Å and none at 8.35 Å", "energy_meV_per_magnetic_atom": -10.6}, {"order": "spins opposed in all of the Ru–Ru pairs at 5.11 Å, all at 7.76 Å, none at 8.00 Å and all at 8.35 Å", "energy_meV_per_magnetic_atom": -10.6}, {"order": "spins opposed in all of the Ru–Ru pairs at 5.11 Å, none at 7.76 Å, none at 8.00 Å and all at 8.35 Å", "energy_meV_per_magnetic_atom": -10.6}, {"order": "parallel spins", "energy_meV_per_magnetic_atom": 0}]}, "ground_state": {"method": "r²SCAN", "program": "dft", "energy_above_hull_meV_per_atom": 0}, "notes_on_the_results": {"notes": ["By their coarse meshes of k-points, the list's energies can be several meV off.", "Spins are opposed in all of the Ru–Ru pairs at 5.11 Å. The spins form alternating (100) layers, 5.0 Å apart.", "This is the lowest state found from 17 collinear starts. The list's distances and energies, per Ru, are from rougher runs with fewer k-points, on the structure relaxed from parallel spins. With the full k-points, and relaxed only where that promised a gain, this state lies 10.6 meV per Ru below parallel spins. Relaxing this order promised next to no gain, so its structure is the one to which the parallel start relaxed. The list leaves out further states, from −10.5 up.", "Without a U, the gap in r²SCAN of a compound with moments on an open d shell can be several times too narrow.", "The ground state leaves out spin–orbit coupling, which is strong on Ru, and can change or remove the moments, and with them the order and any gap."]}}